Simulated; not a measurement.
{"material": "Pmn2₁ Cu₂MgSiS₄(110) on R-3m Sr₂NBr(10-11)", "family": "junctions of semiconductors and insulators", "design": {"substrate": "Sr2NBr", "film": "Cu2MgSiS4", "fit": 1}, "method": "One abrupt interface between two stoichiometric slabs in vacuum, at 0 K, with the film strained to the substrate. Indices are on the axes of each space group's standard setting. Each crystal was relaxed beforehand in r²SCAN+rVV10 in VASP. The learned potential PET-MAD ranked its faces and endings, and with D3 chose the arrangement, and but for magnetic metals and some other magnets set the film's thinning and inner displacements and each slab's far face, which DFT holds as they are. r²SCAN+rVV10 in our DFT code (PAW, 480 eV, dipole correction) relaxed up to 6 Å on each side of the interface, and the same atoms of each slab alone, for up to three pairs of endings. The values are those of the pair with the highest work of separation less the cost of its two cuts, which is the potential's less what the bare slabs gain in DFT. Band edges are those of the unstrained bulk crystals in HSE06, plus any spin–orbit shift from r²SCAN in VASP, lined up by the atoms' potentials in each slab's middle, and followed to the interface along any field there.", "check_against_measurements": {"summary": "The valence offsets were compared with published measurements on 103 pairs, whatever face was measured, and the conduction offsets on 40, many of them derived from measured gaps. They were 0.91 and 0.93 eV off (root mean square). Half of the valence offsets were within 0.38 eV, but 19 missed by over 1 eV, and the worst by 3.9 eV. Sorted afterwards, those with a face that is said to be made neutral by a partly filled plane, or with a warning of a field, did no better than predicting no change, and those with a gap of over 6 eV were about 1.2 eV off. The work and the dipole are unchecked. About a fifth of the library was added after this comparison: most of its magnets, ordered alloys and semimetals, every crystal of over 24 atoms, and those with Pr, Nd or a noble gas.", "properties": {"valence offset": {"bar": "missed, with a mean error in a change of 0.92 eV, against a bar of 0.35 and 1.76 for predicting no change", "least_change_taken_as_resolved": "0.95 eV"}, "conduction offset": {"bar": "missed, with a mean error in a change of 0.70 eV, against a bar of 0.35 and 1.42 for predicting no change", "least_change_taken_as_resolved": "0.95 eV"}}}, "known_limit": "Our DFT code often warns that a k-mesh, which is shifted off Γ, lacks the crystal's symmetry. For 107 bulk crystals with that warning, the HSE06 gaps were within 0.1 eV of VASP's. Its effect on the slabs is untested.", "warnings": ["Nothing tests how far the two crystals would react in time, or whether this interface could be grown. Other faces, endings or oxygen contents can give very different values."], "caution": "Some of these results are doubtful; see the notes after them.", "substrate": {"formula": "Sr2NBr", "space_group": "R-3m", "lattice_lengths_A": [3.923, 3.923, 21.849], "face": "(10-11)", "cells_in_the_ending": 2, "outer_planes_before_relaxing": "Br, Sr₂ at 0.8 Å, N₂ at 1.7 Å, Sr₂ at 2.6 Å", "on_the_relaxed_bare_face": "each element's outermost atom lies at a depth of 0.0 Å for Br, 1.0 Å for Sr and 2.0 Å for N", "hse06_gap_eV": 2.88, "r2scan_rvv10_gap_without_spin_orbit_coupling_eV": 2.2, "spin_orbit_coupling_included": true, "bare_ionisation_energy_eV": 3.93, "bare_electron_affinity_eV": 1.06}, "film": {"formula": "Cu2MgSiS4", "space_group": "Pmn2_1", "lattice_lengths_A": [7.507, 6.385, 6.154], "face": "(110)", "cells_in_the_ending": 1, "outer_planes_before_relaxing": "MgS, CuS at 0.4 Å, CuS at 1.2 Å, SiS at 1.7 Å", "on_the_relaxed_bare_face": "each element's outermost atom lies at a depth of 0.0 Å for S, 0.8 Å for Mg, 1.0 Å for Cu and 1.6 Å for Si", "note": "The lattice lengths are the unstrained crystal's, and the bare levels the strained film's.", "hse06_gap_eV": 3.11, "r2scan_rvv10_gap_without_spin_orbit_coupling_eV": 2.24, "spin_orbit_coupling_included": true, "bare_ionisation_energy_eV": 5.75, "bare_electron_affinity_eV": 2.64}, "fit": "2 cells of Cu₂MgSiS₄(110) on 4 of Sr₂NBr(10-11), with [1-10] along [2-31-1], in 115.7 Å² and 224 atoms; the film is strained by +0.1% and −4.8% in the plane and +2.6% along its normal", "values": {"valence_offset_eV": -0.96, "conduction_offset_eV": -0.73, "work_of_separation_J_per_m2": 0.61, "shortest_distance_across_A": 2.01, "interface_dipole_eV": 0.85, "alignment": "staggered (type II), with the lower conduction edge in Cu₂MgSiS₄ and the higher valence edge in Sr₂NBr"}, "standard_errors": {}, "definitions": {"valence_offset_eV": "The film's valence edge less the substrate's.", "conduction_offset_eV": "The film's conduction edge less the substrate's.", "work_of_separation_J_per_m2": "The energy to part the interface into two relaxed slabs, with the film still strained.", "shortest_distance_across_A": "The shortest distance between an atom of the substrate and one of the film.", "interface_dipole_eV": "How far joining raises the film's levels against the substrate's, from where a common vacuum level puts them."}, "search": ["the learned potential PET-MAD, with D3's dispersion, relaxed 32 placings, and has a work of separation of 0.70 J/m² for this one", "Sr₂NBr(10-11) is made neutral by a partly filled outer plane, and ends, before relaxing and in 2 cells of its face, in Br, Sr₂ at 0.8 Å, N₂ at 1.7 Å, Sr₂ at 2.6 Å", "Cu₂MgSiS₄ ends, before relaxing and in one cell of its face, in MgS, CuS at 0.4 Å, CuS at 1.2 Å, SiS at 1.7 Å"], "other_endings": [], "bonding": "shortest distance across 2.01 Å (Mg–N, the film's atom first); contacts within 1.17 times their covalent radii and 0.7 Å of both atoms' shortest: Mg–N 0.9 per nm² at 2.01 Å, Mg–Br 1.7 per nm² at 2.43–2.64 Å, Cu–Br 0.9 per nm² at 2.62 Å, S–Sr 4.3 per nm² at 2.94–3.44 Å, Cu–Sr 2.6 per nm² at 3.39–3.78 Å", "structure": {"cell_A": [[-5.885, -7.37, 0.0], [9.808, -7.37, 0.0], [0.0, 0.0, 53.76]], "symbols": "Br Sr Sr N N Sr Sr Br Br Sr Sr N N Sr Sr Br Br Sr Sr N N Sr Sr Br Br Sr Sr N N Sr Sr Br Br Sr Sr N N Sr Sr Br Br Sr Sr N N Sr Sr Br Br Sr Sr N N Sr Sr Br Br Sr Sr N N Sr Sr Br Br Sr Sr N N Sr Sr Br Br Sr Sr N N Sr Sr Br Br Sr Sr N N Sr Sr Br Br Sr Sr N N Sr Sr Br Mg S Cu S Cu S Si S S Si S Cu S Cu S Mg Mg S Cu S Cu S Si S S Si S Cu S Cu S Mg Mg S Cu S Cu S Si S S Si S Cu S Cu S Mg Mg S Cu S Cu S Si S S Si S Cu S Cu S Mg Mg S Cu S Cu S Si S S Si S Cu S Cu S Mg Mg S Cu S Cu S Si S S Si S Cu S Cu S Mg Mg S Cu S Cu S Si S S Si S Cu S Cu S Mg Mg S Cu S Cu S Si S S Si S Cu S Cu S Mg", "substrate_atoms": 96, "positions_from_the_learned_potential_A": [[3.91, -13.68, 6.58], [5.81, -11.38, 7.6], [0.08, -4.0, 7.59], [-1.97, -2.82, 8.57], [3.92, -10.14, 8.6], [-0.01, -1.12, 9.2], [5.9, -8.59, 9.36], [-3.89, -6.08, 10.02], [-0.03, -6.08, 10.02], [-1.93, -3.6, 10.92], [3.9, -10.95, 10.95], [0.0, -2.07, 11.82], [5.88, -9.45, 11.8], [3.92, -7.97, 12.7], [7.85, -7.97, 12.7], [-1.96, -5.51, 13.46], [3.92, -12.88, 13.46], [-0.0, -3.06, 14.23], [5.88, -10.43, 14.23], [3.92, -8.94, 15.14], [7.85, -8.94, 15.14], [5.88, -7.45, 16.06], [-0.0, -0.08, 16.06], [-0.0, -4.99, 16.82], [-3.92, -4.99, 16.82], [3.92, -9.9, 17.59], [-1.96, -2.53, 17.59], [5.88, -8.41, 18.5], [-0.0, -1.04, 18.5], [-0.0, -6.92, 19.41], [-3.92, -6.92, 19.41], [3.92, -11.84, 20.18], [-1.96, -4.47, 20.18], [5.88, -9.38, 20.94], [-0.0, -2.01, 20.94], [7.83, -7.88, 21.91], [3.94, -7.92, 21.88], [3.95, -13.74, 22.8], [-2.0, -6.4, 22.84], [5.94, -11.28, 23.41], [-0.03, -4.03, 23.11], [7.97, -8.93, 24.48], [3.86, -8.96, 24.37], [1.91, -7.36, 25.04], [-1.97, -7.42, 25.14], [-3.87, -6.49, 26.54], [-0.03, -6.57, 26.47], [5.13, -10.87, 26.77], [1.95, -6.31, 6.58], [3.85, -4.01, 7.6], [2.04, -11.37, 7.59], [-0.0, -10.19, 8.57], [1.96, -2.77, 8.6], [1.95, -8.49, 9.2], [-1.95, -8.59, 9.36], [3.96, -6.08, 10.02], [7.81, -6.08, 10.02], [0.03, -10.97, 10.92], [1.94, -3.58, 10.95], [1.96, -9.44, 11.82], [-1.96, -9.45, 11.8], [-3.92, -7.97, 12.7], [-0.0, -7.97, 12.7], [5.88, -5.51, 13.46], [1.96, -5.51, 13.46], [1.96, -10.43, 14.23], [3.92, -3.06, 14.23], [1.96, -1.57, 15.14], [-0.0, -8.94, 15.14], [-1.96, -7.45, 16.06], [1.96, -7.45, 16.06], [1.96, -12.36, 16.82], [3.92, -4.99, 16.82], [1.96, -2.53, 17.59], [-0.0, -9.9, 17.59], [-1.96, -8.41, 18.5], [1.96, -8.41, 18.5], [7.85, -6.92, 19.41], [3.92, -6.92, 19.41], [1.96, -4.47, 20.18], [5.88, -4.47, 20.18], [-1.96, -9.38, 20.94], [1.96, -9.38, 20.94], [0.0, -7.98, 21.82], [-3.92, -7.93, 21.83], [1.92, -6.43, 22.75], [5.91, -6.5, 22.88], [3.92, -4.0, 23.67], [1.91, -11.39, 23.83], [-0.03, -8.9, 24.25], [1.95, -1.52, 24.28], [3.98, -14.59, 25.12], [5.82, -7.41, 25.42], [3.7, -6.01, 26.07], [2.25, -13.42, 26.36], [0.24, -3.35, 26.14], [9.12, -8.05, 46.45], [5.73, -6.04, 47.18], [1.55, -12.39, 46.17], [3.64, -13.08, 46.54], [2.08, -7.23, 45.27], [3.65, -8.51, 46.05], [5.35, -7.39, 45.56], [7.06, -8.69, 45.45], [1.35, -10.75, 44.7], [4.53, -13.17, 44.61], [5.09, -11.19, 44.15], [3.33, -9.68, 44.16], [5.14, -6.43, 43.62], [3.43, -4.93, 43.54], [3.22, -13.88, 43.06], [1.22, -12.48, 43.0], [6.2, -11.16, 42.02], [3.2, -8.95, 42.02], [5.08, -7.76, 41.7], [7.01, -8.93, 41.62], [-0.67, -10.06, 41.01], [1.12, -11.42, 40.8], [2.92, -10.34, 40.43], [4.61, -11.63, 40.32], [4.8, -6.51, 39.82], [7.98, -8.94, 39.71], [8.6, -6.94, 39.36], [6.77, -5.6, 39.12], [2.69, -9.42, 38.52], [1.0, -7.92, 38.44], [6.7, -9.52, 38.11], [4.7, -8.13, 38.04], [3.69, -14.25, 37.12], [0.72, -12.05, 37.04], [2.61, -10.85, 36.71], [4.54, -12.03, 36.63], [2.75, -5.79, 36.02], [4.54, -7.15, 35.81], [6.33, -6.06, 35.44], [8.02, -7.35, 35.33], [2.33, -9.6, 34.83], [5.51, -12.03, 34.72], [6.13, -10.04, 34.37], [4.3, -8.69, 34.13], [6.1, -5.14, 33.53], [4.41, -3.64, 33.45], [4.22, -12.61, 33.12], [2.23, -11.24, 33.11], [7.13, -9.88, 32.17], [4.21, -7.72, 32.04], [6.05, -6.39, 31.49], [7.96, -7.66, 31.61], [0.15, -8.99, 30.98], [2.07, -10.22, 30.91], [3.84, -9.11, 30.46], [5.53, -10.42, 30.44], [5.67, -5.49, 29.38], [8.99, -7.69, 29.76], [3.72, -13.14, 29.16], [1.82, -12.1, 29.75], [3.46, -8.3, 28.52], [2.23, -6.54, 29.01], [7.92, -8.53, 28.12], [5.64, -8.29, 27.23], [4.22, -4.36, 46.45], [0.83, -2.36, 47.18], [-3.36, -8.7, 46.17], [-1.26, -9.39, 46.54], [-2.82, -3.54, 45.27], [-1.25, -4.82, 46.05], [0.45, -3.7, 45.56], [2.16, -5.0, 45.45], [-3.55, -7.06, 44.7], [-0.38, -9.49, 44.61], [0.19, -7.51, 44.15], [-1.57, -6.0, 44.16], [0.24, -2.74, 43.62], [8.33, -8.62, 43.54], [-1.68, -10.2, 43.06], [-3.68, -8.79, 43.0], [1.3, -7.48, 42.02], [-1.71, -5.27, 42.02], [0.18, -4.07, 41.7], [2.1, -5.25, 41.62], [4.23, -13.75, 41.01], [-3.78, -7.74, 40.8], [-1.99, -6.65, 40.43], [-0.29, -7.94, 40.32], [-0.11, -2.82, 39.82], [3.07, -5.25, 39.71], [3.69, -3.26, 39.36], [1.87, -1.91, 39.12], [-2.22, -5.73, 38.52], [5.9, -11.61, 38.44], [1.8, -5.84, 38.11], [-0.2, -4.44, 38.04], [-1.22, -10.56, 37.12], [-4.19, -8.36, 37.04], [-2.29, -7.17, 36.71], [-0.37, -8.34, 36.63], [7.65, -9.47, 36.02], [-0.36, -3.46, 35.81], [1.43, -2.38, 35.44], [3.12, -3.67, 35.33], [-2.58, -5.91, 34.83], [0.6, -8.35, 34.72], [1.22, -6.35, 34.37], [-0.6, -5.01, 34.13], [1.2, -1.46, 33.53], [9.31, -7.33, 33.45], [-0.64, -8.95, 33.11], [-2.64, -7.64, 33.22], [2.3, -6.21, 32.2], [-0.72, -4.01, 32.06], [1.23, -2.89, 31.7], [3.18, -4.02, 31.58], [5.05, -12.57, 30.99], [-2.91, -6.54, 31.1], [-1.1, -5.55, 30.65], [0.62, -6.8, 30.52], [0.97, -1.52, 29.87], [4.16, -4.01, 29.64], [-1.04, -9.47, 29.09], [-2.75, -8.33, 29.81], [-1.49, -4.89, 28.66], [6.96, -10.47, 28.75], [2.58, -4.48, 28.26], [0.41, -3.38, 28.58]], "relaxed_positions_A": [[3.91, -13.68, 6.58], [5.81, -11.38, 7.6], [0.08, -4.0, 7.59], [-1.97, -2.82, 8.57], [3.92, -10.14, 8.6], [-0.01, -1.12, 9.2], [5.9, -8.59, 9.36], [-3.89, -6.08, 10.02], [-0.03, -6.08, 10.02], [-1.93, -3.6, 10.92], [3.9, -10.95, 10.95], [0.0, -2.07, 11.82], [5.88, -9.45, 11.8], [3.92, -7.97, 12.7], [7.85, -7.97, 12.7], [-1.96, -5.51, 13.46], [3.92, -12.88, 13.46], [0.0, -3.06, 14.23], [5.88, -10.43, 14.23], [3.92, -8.94, 15.14], [7.85, -8.94, 15.14], [5.88, -7.45, 16.06], [0.0, -0.08, 16.06], [0.0, -4.99, 16.82], [-3.92, -4.99, 16.82], [3.92, -9.9, 17.59], [-1.96, -2.53, 17.59], [5.88, -8.41, 18.5], [0.0, -1.04, 18.5], [0.0, -6.92, 19.41], [-3.92, -6.92, 19.41], [3.92, -11.84, 20.18], [-1.96, -4.47, 20.18], [5.88, -9.38, 20.94], [0.0, -2.01, 20.94], [7.82, -7.88, 21.92], [3.95, -7.92, 21.9], [3.95, -13.72, 22.77], [-1.99, -6.38, 22.79], [5.93, -11.28, 23.45], [-0.02, -4.03, 23.13], [7.98, -8.91, 24.38], [3.86, -8.93, 24.32], [1.94, -7.32, 25.02], [-1.96, -7.39, 25.08], [-3.88, -6.45, 26.42], [-0.03, -6.47, 26.36], [5.16, -10.87, 26.84], [1.95, -6.31, 6.58], [3.85, -4.01, 7.6], [2.04, -11.37, 7.59], [-0.0, -10.19, 8.57], [1.96, -2.77, 8.6], [1.95, -8.49, 9.2], [-1.95, -8.59, 9.36], [3.96, -6.08, 10.02], [7.81, -6.08, 10.02], [0.03, -10.97, 10.92], [1.94, -3.58, 10.95], [1.96, -9.44, 11.82], [-1.96, -9.45, 11.8], [-3.92, -7.97, 12.7], [0.0, -7.97, 12.7], [5.88, -5.51, 13.46], [1.96, -5.51, 13.46], [1.96, -10.43, 14.23], [3.92, -3.06, 14.23], [1.96, -1.57, 15.14], [0.0, -8.94, 15.14], [-1.96, -7.45, 16.06], [1.96, -7.45, 16.06], [1.96, -12.36, 16.82], [3.92, -4.99, 16.82], [1.96, -2.53, 17.59], [0.0, -9.9, 17.59], [-1.96, -8.41, 18.5], [1.96, -8.41, 18.5], [7.85, -6.92, 19.41], [3.92, -6.92, 19.41], [1.96, -4.47, 20.18], [5.88, -4.47, 20.18], [-1.96, -9.38, 20.94], [1.96, -9.38, 20.94], [0.01, -7.97, 21.83], [-3.92, -7.92, 21.82], [1.93, -6.41, 22.72], [5.91, -6.47, 22.85], [3.93, -3.99, 23.68], [1.92, -11.39, 23.87], [-0.02, -8.88, 24.22], [1.95, -1.51, 24.22], [3.97, -14.59, 25.06], [5.83, -7.38, 25.42], [3.73, -5.98, 26.05], [2.23, -13.46, 26.33], [0.25, -3.28, 26.16], [9.12, -8.04, 46.53], [5.73, -6.04, 47.26], [1.54, -12.38, 46.26], [3.64, -13.07, 46.62], [2.08, -7.22, 45.35], [3.65, -8.5, 46.14], [5.35, -7.38, 45.64], [7.06, -8.68, 45.54], [1.35, -10.74, 44.78], [4.53, -13.17, 44.69], [5.09, -11.19, 44.24], [3.33, -9.68, 44.24], [5.14, -6.42, 43.7], [3.42, -4.93, 43.63], [3.22, -13.88, 43.14], [1.22, -12.47, 43.09], [6.2, -11.16, 42.1], [3.2, -8.95, 42.1], [5.08, -7.75, 41.79], [7.0, -8.93, 41.7], [-0.67, -10.06, 41.1], [1.12, -11.42, 40.88], [2.92, -10.33, 40.52], [4.61, -11.62, 40.4], [4.79, -6.5, 39.9], [7.98, -8.93, 39.8], [8.59, -6.94, 39.45], [6.77, -5.59, 39.21], [2.68, -9.41, 38.6], [0.99, -7.91, 38.52], [6.7, -9.52, 38.19], [4.7, -8.12, 38.12], [3.68, -14.24, 37.21], [0.72, -12.04, 37.12], [2.61, -10.85, 36.8], [4.53, -12.02, 36.71], [2.74, -5.78, 36.11], [4.54, -7.14, 35.89], [6.33, -6.06, 35.53], [8.02, -7.35, 35.41], [2.32, -9.59, 34.91], [5.51, -12.03, 34.81], [6.12, -10.03, 34.46], [4.3, -8.69, 34.22], [6.1, -5.14, 33.61], [4.41, -3.64, 33.53], [4.23, -12.61, 33.2], [2.23, -11.24, 33.17], [7.13, -9.91, 32.24], [4.21, -7.74, 32.11], [6.06, -6.41, 31.55], [7.95, -7.67, 31.71], [0.18, -8.98, 31.05], [2.07, -10.22, 30.98], [3.85, -9.12, 30.51], [5.54, -10.43, 30.5], [5.65, -5.5, 29.47], [8.96, -7.7, 29.83], [3.7, -13.15, 29.24], [1.8, -12.11, 29.83], [3.5, -8.31, 28.57], [2.24, -6.57, 29.05], [7.9, -8.55, 28.19], [5.65, -8.3, 27.2], [4.22, -4.36, 46.53], [0.83, -2.35, 47.26], [-3.36, -8.7, 46.26], [-1.26, -9.39, 46.62], [-2.83, -3.54, 45.35], [-1.25, -4.82, 46.14], [0.45, -3.7, 45.64], [2.16, -5.0, 45.54], [-3.56, -7.05, 44.78], [-0.38, -9.48, 44.69], [0.19, -7.5, 44.24], [-1.58, -5.99, 44.24], [0.24, -2.74, 43.7], [8.33, -8.61, 43.63], [-1.68, -10.19, 43.14], [-3.68, -8.79, 43.09], [1.29, -7.47, 42.1], [-1.71, -5.26, 42.1], [0.18, -4.07, 41.79], [2.1, -5.24, 41.7], [4.23, -13.74, 41.1], [-3.78, -7.73, 40.88], [-1.99, -6.65, 40.52], [-0.3, -7.94, 40.4], [-0.11, -2.81, 39.9], [3.07, -5.25, 39.8], [3.69, -3.25, 39.45], [1.87, -1.91, 39.21], [-2.22, -5.73, 38.6], [5.9, -11.6, 38.52], [1.8, -5.83, 38.19], [-0.2, -4.44, 38.12], [-1.22, -10.56, 37.21], [-4.19, -8.36, 37.12], [-2.29, -7.16, 36.8], [-0.37, -8.33, 36.71], [7.65, -9.47, 36.11], [-0.37, -3.45, 35.89], [1.43, -2.37, 35.53], [3.12, -3.66, 35.41], [-2.58, -5.91, 34.91], [0.6, -8.34, 34.81], [1.22, -6.35, 34.46], [-0.6, -5.0, 34.22], [1.19, -1.45, 33.61], [9.31, -7.32, 33.53], [-0.64, -8.94, 33.19], [-2.64, -7.63, 33.28], [2.29, -6.24, 32.27], [-0.72, -4.03, 32.13], [1.24, -2.87, 31.79], [3.16, -4.05, 31.67], [5.04, -12.57, 31.03], [-2.91, -6.53, 31.15], [-1.09, -5.55, 30.68], [0.63, -6.81, 30.57], [0.93, -1.53, 29.97], [4.12, -4.03, 29.72], [-1.08, -9.48, 29.2], [-2.8, -8.35, 29.91], [-1.46, -4.89, 28.7], [6.92, -10.52, 28.75], [2.57, -4.5, 28.31], [0.41, -3.35, 28.58]], "largest_force_eV_per_A": 0.077}, "notes_on_the_results": {"warnings": ["Sr₂NBr's bare levels, and so the dipole, are those of its partly filled plane, and may be far from a real surface's. So may the line-up, where the crystals hardly bond.", "The joined cell has rearranged, moving an atom of Br in Sr₂NBr by 1.9 Å and an atom of Mg in Cu₂MgSiS₄ by 1.7 Å, and another search could end elsewhere."]}, "run_times": ["structure search with the learned potential PET-MAD and D3 (224 atoms): 329 s on 16 vCPUs (AMD EPYC).", "r²SCAN+rVV10 potentials and edges of a bulk crystal in our DFT code, 2 runs (4 to 16 atoms): 6 to 19 s each on 16 vCPUs (Intel Xeon).", "HSE06 band edges of a bulk crystal in our DFT code, 2 runs (4 to 16 atoms): 7 to 22 s each on 16 vCPUs (AMD EPYC, Intel Xeon).", "r²SCAN+rVV10 relaxation of a slab in our DFT code, 3 runs (96 to 224 atoms): 84 to 1,232 s each on 16 vCPUs (AMD EPYC, Intel Xeon).", "r²SCAN+rVV10 single point of a slab in our DFT code, 3 runs (96 to 224 atoms): 49 to 379 s each on 16 vCPUs (AMD EPYC, Intel Xeon)."]}